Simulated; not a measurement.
{"formula": "Ba2HfTe2S2", "space_group": "I4/mmm", "property": "effective masses", "method": {"name": "r²SCAN+rVV10 without spin–orbit coupling or phonons, as the bare bands' conductivity masses, averaged over each edge's carriers at 300 K", "program": "The DFT code and BoltzTraP2 26.3.1", "known_error": "In our tests against HSE06 with spin–orbit coupling, r²SCAN's mean masses were 8% off for the electrons of 12 semiconductors and 13% off for the holes of nine, which were mostly too light."}, "notes": ["A carrier's mass is the harmonic mean over directions.", "The distance to the next band is the least at one k-point, among the states within 0.1 eV of the edge.", "Spin–orbit coupling on its heavy atoms can change the masses markedly.", "Values are capped at 50 mₑ. A heavier mass is only rough, and the interpolation's noise can make it far too light.", "The remaining notes are on the crystal's structure and ground state.", "The ground state's two gaps alone don't show whether spin–orbit coupling has inverted the bands.", "With spin–orbit coupling a gap in r²SCAN+rVV10 is usually too narrow, unless the bands are inverted, so it needn't be nearer the real one than the gap without."], "caution": "The crystal's structure or ground state is in some doubt; see the notes after the results.", "structure": {"cell": {"a": 4.995, "c": 17.385}, "sites": [["Ba", "4e", 0, 0, 0.3689], ["Hf", "2a", 0, 0, 0], ["Te", "4e", 0, 0, 0.1674], ["S", "4c", 0, 0.5, 0]], "relaxed_in": "r²SCAN+rVV10", "starting_structure": "a guess, made by putting other elements into another crystal's structure, and relaxing or resizing it with learned potentials"}, "values": {"electron_mass_mₑ": 0.3, "electron_masses_by_direction_mₑ": {"in the ab plane": 0.2, "along c": "over 50"}, "electron_density_of_states_mass_mₑ": 0.95, "effective_density_of_conduction_states_at_300_K_per_cm3": 2.3e+19, "conduction_bottom_at": "Γ", "distance_to_the_next_conduction_band_eV": 0.67, "hole_mass_mₑ": 0.46, "hole_masses_by_direction_mₑ": {"in the ab plane": 0.7, "along c": 0.27}, "hole_density_of_states_mass_mₑ": 0.46, "effective_density_of_valence_states_at_300_K_per_cm3": 7.8e+18, "valence_top_at": "Γ", "distance_to_the_next_valence_band_eV": 0.08}, "ground_state": {"method": "r²SCAN+rVV10", "program": "dft", "energy_above_hull_meV_per_atom": 0, "magnetic_order": "none"}, "notes_on_the_results": {"notes": ["Electrons, whose edge lies at Γ: 0.20 mₑ in the ab plane and 3300 along c, with a harmonic mean of 0.30. Their density-of-states mass, with all bands and valleys, is 0.95 mₑ. At the edge's own wavevector, the next band lies 0.75 eV higher. Among the states within 0.1 eV of the edge, that vertical distance falls to about 0.67 eV.", "The remaining notes are on the crystal's structure and ground state.", "In r²SCAN+rVV10, a gap as narrow as this crystal's is often half the real one, or less."]}, "run_times": {"this_property": ["r²SCAN+rVV10 single point with band energies (7 atoms, 100 k-points, bands at 30 k-points): 16 s on 4 vCPUs (AMD EPYC).", "r²SCAN+rVV10 single point with band energies, 5 runs (7 atoms, 100 k-points): from 7 s (bands at 131 k-points) to 10 s (bands at 320 k-points) on 16 vCPUs (AMD EPYC), summing to 39 s.", "BoltzTraP2, band interpolation and Boltzmann transport (7 atoms, 4 bands, 489 irreducible k-points): 11 s on 4 vCPUs (AMD EPYC).", "Together these used 12 vCPU-minutes."]}}